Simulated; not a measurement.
{"material": "Cmcm CrB(010) on P2₁/c As₂Se₃(010)", "family": "metals on semiconductors and insulators", "design": {"substrate": "As2Se3", "film": "CrB", "fit": 1}, "method": "One abrupt interface between two stoichiometric slabs in vacuum, at 0 K, with the film strained to the substrate. Indices are on the axes of each space group's standard setting. Each crystal was relaxed beforehand in r²SCAN+rVV10 in VASP. The learned potential PET-MAD ranked its faces and endings, and with D3 chose the arrangement, and but for magnetic metals and some other magnets set the film's thinning and inner displacements and each slab's far face, which DFT holds as they are. r²SCAN+rVV10 in our DFT code (PAW, 480 eV, dipole correction) relaxed up to 6 Å on each side of the interface, and the same atoms of each slab alone, for up to three pairs of endings. The values are those of the pair with the highest work of separation less the cost of its two cuts, which is the potential's less what the bare slabs gain in DFT. Band edges are those of the unstrained bulk crystals in HSE06, plus any spin–orbit shift from r²SCAN in VASP, lined up by the atoms' potentials in each slab's middle, and followed to the interface along any field there.", "check_against_measurements": {"summary": "The barriers were compared with published measurements on 249 pairs, whatever face was measured and with a pair's two barriers related by its measured gap, and were 0.45 eV off for electrons and 0.53 for holes (root mean square), with the largest misses on wide gaps. Their differences between two substrates under one metal beat predicting none, though for electrons only narrowly without the gaps of over 5 eV, but those between two metals on one substrate didn't: they were 0.44 eV off against 0.38, though 70% of those measured at 0.2 eV or more had the right sign. The works were compared with those of 62 pairs, mostly from liquid drops on ceramics or glass and then raised by 28% (the median by which the solid metals' calculated surface energies exceed their liquids' measured surface tensions), and were 0.76 J/m² too high on average, most of all on nitrides, SiC and diamond, and their differences were worse than predicting none (1.04 against 0.54 J/m²). The dipole is unchecked. Where two metals' barriers were calculated to differ by 0.65 eV or more, the measured difference was typically a third of that, so a ranking of metals is the calculation's, and may not hold in real contacts. The 25 electron barriers that were calculated at 0.6 eV or less, with 1.5 eV or more for holes, were 0.5 eV too low on average. About a fifth of the library was added after this comparison: most of its magnets, ordered alloys and semimetals, every crystal of over 24 atoms, and those with Pr, Nd or a noble gas. Eleven electron barriers with those metals, seven of them Cr's, were then 0.77 eV off, or 0.43 without Cr on BN, which was 2.2 eV too low. Three more were stopped unfinished.", "properties": {"electron barrier": {"bar": "missed, with an error in a change of substrate of 0.63 eV, against a bar of 0.40 and 1.31 for predicting no change", "least_change_taken_as_resolved": "0.65 eV"}, "hole barrier": {"bar": "missed, with an error in a change of substrate of 0.80 eV, against a bar of 0.40 and 1.71 for predicting no change", "least_change_taken_as_resolved": "0.8 eV"}}, "failed": {"a barrier's change between two metals on one substrate": "an error of 0.44 eV, against a bar of 0.40 and 0.38 for predicting no change", "work of separation": "an error in a change of 1.04 J/m², against a bar of 0.45 and 0.54 for predicting no change"}}, "known_limit": "Against measurements of liquid metals on crystals with a gap, this method's works of separation did worse than predicting no change. They are those of ideal, clean faces, and can be many times the measured ones, above all on diamond, SiC and nitrides.", "warnings": ["Nothing tests how far the two crystals would react in time, or whether this interface could be grown. Other faces, endings or oxygen contents can give very different values."], "caution": "Some of these results are doubtful; see the notes after them.", "substrate": {"formula": "As2Se3", "space_group": "P2_1/c", "lattice_lengths_A": [4.306, 9.982, 12.828], "face": "(010)", "cells_in_the_ending": 1, "outer_planes_before_relaxing": "Se₂, As₂Se at 1.0 Å, As₂Se at 2.2 Å, Se₂ at 3.0 Å", "on_the_relaxed_bare_face": "each element's outermost atom lies at a depth of 0.0 Å for Se and 0.8 Å for As", "hse06_gap_eV": 1.96, "r2scan_rvv10_gap_without_spin_orbit_coupling_eV": 1.47, "spin_orbit_coupling_included": true, "bare_ionisation_energy_eV": 5.66, "bare_electron_affinity_eV": 3.7}, "film": {"formula": "CrB", "space_group": "Cmcm", "lattice_lengths_A": [2.905, 7.79, 2.899], "face": "(010)", "cells_in_the_ending": 1, "outer_planes_before_relaxing": "Cr, B at 0.6 Å, B at 1.6 Å, Cr at 2.3 Å", "on_the_relaxed_bare_face": "each element's outermost atom lies at a depth of 0.0 Å for Cr and 0.4 Å for B", "note": "The lattice lengths are the unstrained crystal's, and the bare levels the strained film's.", "bare_work_function_eV": 4.18}, "fit": "6 cells of CrB(010) on 1 of As₂Se₃(010), with [101] along [100], in 52.2 Å² and 122 atoms; the film is strained by +5.0% and −1.6% in the plane and −0.5% along its normal", "values": {"electron_barrier_eV": 1.1, "hole_barrier_eV": 0.87, "work_of_separation_J_per_m2": 1.99, "shortest_distance_across_A": 2.18, "interface_dipole_eV": -0.61}, "standard_errors": {}, "definitions": {"electron_barrier_eV": "The substrate's conduction edge less the Fermi level.", "hole_barrier_eV": "The Fermi level less the substrate's valence edge.", "work_of_separation_J_per_m2": "The energy to part the interface into two relaxed slabs, with the film still strained.", "shortest_distance_across_A": "The shortest distance between an atom of the substrate and one of the film.", "interface_dipole_eV": "How far joining raises the film's levels against the substrate's, from where a common vacuum level puts them."}, "search": ["the learned potential PET-MAD, with D3's dispersion, relaxed 32 placings of 2 pairs of endings, and has a work of separation of 2.54 J/m² for this one", "As₂Se₃ ends, before relaxing and in one cell of its face, in Se₂, As₂Se at 1.0 Å, As₂Se at 2.2 Å, Se₂ at 3.0 Å", "CrB ends, before relaxing and in one cell of its face, in Cr, B at 0.6 Å, B at 1.6 Å, Cr at 2.3 Å"], "other_endings": ["in the same DFT with CrB ending in B, Cr at 0.6 Å, Cr at 2.3 Å, B at 2.9 Å, which ranks 0.58 J/m² behind: electron barrier 1.14 eV, hole barrier 0.83 eV, dipole +0.20 eV and work of separation 1.41 J/m², with a bare work function of 5.03 eV for CrB and B–Se nearest across (its joined cell's furthest atom, of As, moved 2.28 Å; less sure, for a rearranged joined cell and the start of a reaction or of mixing)"], "bonding": "shortest distance across 2.18 Å (B–As, the film's atom first); contacts within 1.17 times their covalent radii and 0.7 Å of both atoms' shortest: B–As 1.9 per nm² at 2.18 Å, B–Se 1.9 per nm² at 2.25 Å, Cr–As 11.5 per nm² at 2.33–2.64 Å, Cr–Se 15.3 per nm² at 2.42–2.75 Å", "structure": {"cell_A": [[4.306, 0.0, 0.0], [-0.109, 12.122, 0.0], [0.0, 0.0, 48.0]], "symbols": "Se Se As As Se Se As As Se Se Se Se As As Se Se As As Se Se Se Se As As Se Se As As Se Se Se Se As As Se Se As As Se Se Se Se As As Se Se As As Se Se Cr B B Cr Cr B B Cr Cr B B Cr Cr B B Cr Cr B B Cr Cr B B Cr Cr B B Cr Cr B B Cr Cr B B Cr Cr B B Cr Cr B B Cr Cr B B Cr Cr B B Cr Cr B B Cr Cr B B Cr Cr B B Cr Cr B B Cr Cr B B Cr", "substrate_atoms": 50, "positions_from_the_learned_potential_A": [[2.31, 10.37, 6.53], [2.38, 4.96, 6.68], [3.85, 12.05, 7.38], [3.94, 3.3, 7.52], [0.33, 7.64, 7.58], [2.53, 1.57, 8.52], [1.75, 9.35, 8.61], [1.75, 6.02, 8.73], [0.17, 11.0, 9.44], [0.22, 4.33, 9.61], [4.12, 7.92, 11.51], [4.18, 1.18, 11.8], [2.62, 6.2, 12.36], [2.61, 2.86, 12.58], [1.81, 10.65, 12.62], [4.01, 4.59, 13.59], [0.4, 8.92, 13.63], [0.52, 0.13, 13.85], [1.97, 7.25, 14.41], [2.02, 1.86, 14.7], [2.17, 10.26, 16.5], [2.23, 4.88, 16.79], [3.68, 11.99, 17.35], [3.8, 3.2, 17.57], [0.18, 7.53, 17.62], [2.39, 1.47, 18.58], [1.59, 9.26, 18.62], [1.58, 5.93, 18.84], [0.02, 10.94, 19.4], [0.07, 4.2, 19.69], [4.12, 7.92, 21.49], [4.18, 1.18, 21.78], [2.62, 6.2, 22.34], [2.61, 2.86, 22.56], [1.81, 10.65, 22.61], [4.01, 4.59, 23.57], [0.4, 8.92, 23.61], [0.52, 0.13, 23.83], [1.97, 7.25, 24.39], [2.02, 1.86, 24.68], [0.97, 10.79, 26.77], [0.58, 4.93, 27.05], [2.41, 0.28, 27.97], [2.32, 3.57, 27.39], [1.42, 8.59, 27.62], [0.86, 1.23, 29.62], [0.72, 9.08, 29.84], [0.01, 6.14, 30.15], [3.27, 10.81, 29.71], [2.34, 3.88, 30.16], [1.02, 9.0, 41.47], [3.17, 9.0, 41.04], [-0.07, 10.02, 39.97], [2.08, 10.02, 39.34], [-0.07, 10.02, 37.73], [2.08, 10.02, 37.12], [3.15, 11.03, 36.11], [3.17, 9.01, 35.49], [1.02, 9.01, 33.89], [3.16, 9.02, 33.24], [-0.08, 10.03, 32.28], [2.05, 10.0, 31.61], [1.09, 0.92, 41.47], [3.25, 0.92, 41.04], [0.0, 1.93, 39.97], [2.16, 1.94, 39.34], [0.0, 1.93, 37.73], [2.16, 1.93, 37.12], [3.22, 2.94, 36.11], [3.24, 0.92, 35.49], [1.09, 0.92, 33.87], [3.23, 0.92, 33.2], [4.29, 1.94, 32.26], [2.1, 1.95, 31.65], [3.15, 11.02, 41.47], [1.0, 11.02, 41.04], [2.07, 12.04, 39.97], [-0.09, 12.04, 39.34], [2.07, 12.04, 37.73], [-0.09, 12.04, 37.12], [1.09, 0.92, 36.11], [1.0, 11.03, 35.49], [3.15, 11.04, 33.88], [0.99, 11.03, 33.21], [2.06, 12.04, 32.23], [-0.08, 12.05, 31.58], [1.05, 4.96, 41.47], [3.21, 4.96, 41.04], [-0.03, 5.98, 39.97], [2.12, 5.98, 39.34], [-0.03, 5.98, 37.73], [2.12, 5.98, 37.12], [3.19, 6.98, 36.11], [3.21, 4.97, 35.51], [1.06, 4.97, 33.9], [3.22, 4.96, 33.29], [-0.02, 5.98, 32.32], [2.13, 5.91, 31.64], [3.23, 2.94, 41.47], [1.07, 2.94, 41.04], [2.14, 3.95, 39.97], [-0.02, 3.96, 39.34], [2.14, 3.96, 37.73], [-0.02, 3.95, 37.12], [1.05, 4.96, 36.11], [1.07, 2.94, 35.5], [3.23, 2.94, 33.89], [1.06, 2.93, 33.27], [2.14, 3.94, 32.39], [-0.0, 3.98, 31.67], [3.19, 6.98, 41.47], [1.04, 6.98, 41.04], [2.1, 8.0, 39.97], [-0.05, 8.0, 39.34], [2.1, 8.0, 37.73], [-0.05, 8.0, 37.12], [1.02, 9.01, 36.11], [1.04, 6.99, 35.5], [3.19, 6.98, 33.89], [1.06, 6.98, 33.27], [2.13, 7.98, 32.26], [-0.03, 7.99, 31.72]], "relaxed_positions_A": [[2.31, 10.37, 6.53], [2.38, 4.96, 6.68], [3.85, 12.05, 7.38], [3.94, 3.3, 7.52], [0.33, 7.64, 7.58], [2.53, 1.57, 8.52], [1.75, 9.35, 8.61], [1.75, 6.02, 8.73], [0.17, 11.0, 9.44], [0.22, 4.33, 9.61], [4.12, 7.92, 11.51], [4.18, 1.18, 11.8], [2.62, 6.2, 12.36], [2.61, 2.86, 12.58], [1.81, 10.65, 12.62], [4.01, 4.59, 13.59], [0.4, 8.92, 13.63], [0.52, 0.13, 13.85], [1.97, 7.25, 14.41], [2.02, 1.86, 14.7], [2.17, 10.26, 16.5], [2.23, 4.88, 16.79], [3.68, 11.99, 17.35], [3.8, 3.2, 17.57], [0.18, 7.53, 17.62], [2.39, 1.47, 18.58], [1.59, 9.26, 18.62], [1.58, 5.93, 18.84], [0.02, 10.94, 19.4], [0.07, 4.2, 19.69], [4.12, 7.92, 21.49], [4.18, 1.18, 21.78], [2.62, 6.2, 22.34], [2.61, 2.86, 22.56], [1.81, 10.65, 22.61], [4.01, 4.59, 23.57], [0.4, 8.92, 23.61], [0.52, 0.13, 23.83], [1.97, 7.25, 24.39], [2.02, 1.86, 24.68], [0.88, 10.84, 26.74], [0.53, 4.83, 27.02], [2.34, 0.42, 27.83], [2.29, 3.53, 27.45], [1.45, 8.67, 27.61], [0.85, 1.22, 29.62], [0.65, 9.14, 29.83], [0.0, 6.14, 30.17], [3.24, 10.84, 29.71], [2.3, 3.86, 30.14], [1.03, 8.99, 41.5], [3.18, 8.99, 41.06], [-0.06, 10.0, 40.0], [2.09, 10.0, 39.36], [-0.06, 10.0, 37.76], [2.09, 10.0, 37.14], [3.16, 11.01, 36.13], [3.18, 9.0, 35.52], [1.04, 9.0, 33.92], [3.17, 9.0, 33.26], [-0.06, 10.01, 32.3], [2.06, 9.97, 31.63], [1.1, 0.91, 41.5], [3.25, 0.91, 41.06], [0.01, 1.92, 40.0], [2.17, 1.92, 39.36], [0.01, 1.92, 37.76], [2.17, 1.92, 37.14], [3.23, 2.93, 36.13], [3.25, 0.91, 35.5], [1.1, 0.9, 33.9], [3.24, 0.91, 33.19], [4.29, 1.93, 32.25], [2.08, 1.93, 31.65], [3.16, 11.01, 41.5], [1.01, 11.01, 41.06], [2.08, 12.02, 40.0], [-0.08, 12.02, 39.36], [2.08, 12.02, 37.76], [-0.08, 12.02, 37.14], [1.1, 0.91, 36.13], [1.0, 11.01, 35.5], [3.15, 11.02, 33.9], [1.0, 11.02, 33.21], [2.06, 12.02, 32.24], [-0.09, 12.04, 31.58], [1.06, 4.95, 41.5], [3.22, 4.95, 41.06], [-0.02, 5.96, 40.0], [2.13, 5.96, 39.36], [-0.02, 5.96, 37.76], [2.13, 5.96, 37.14], [3.2, 6.97, 36.13], [3.22, 4.95, 35.52], [1.07, 4.95, 33.92], [3.23, 4.95, 33.29], [-0.01, 5.96, 32.34], [2.14, 5.92, 31.63], [3.24, 2.93, 41.5], [1.08, 2.93, 41.06], [2.15, 3.94, 40.0], [-0.01, 3.94, 39.36], [2.15, 3.94, 37.76], [-0.01, 3.94, 37.14], [1.06, 4.95, 36.13], [1.08, 2.93, 35.52], [3.25, 2.92, 33.91], [1.06, 2.92, 33.26], [2.15, 3.94, 32.39], [0.01, 3.97, 31.65], [3.2, 6.97, 41.5], [1.05, 6.97, 41.06], [2.11, 7.98, 40.0], [-0.04, 7.98, 39.36], [2.11, 7.98, 37.76], [-0.04, 7.98, 37.14], [1.03, 8.99, 36.13], [1.05, 6.98, 35.53], [3.19, 6.96, 33.91], [1.08, 6.97, 33.28], [2.15, 7.96, 32.28], [-0.0, 7.98, 31.74]], "largest_force_eV_per_A": 0.063}, "notes_on_the_results": {"warnings": ["The joined cell has rearranged, moving an atom of Se in As₂Se₃ by 2.2 Å, and another search could end elsewhere.", "The crystals have begun to react or mix, and the values include that. These atoms have lost at least half of their shortest bonds to their own crystal, and are bonded to the other: 1 Se of As₂Se₃ (from As to Cr) and 1 As of As₂Se₃ (from Se to B)."]}, "run_times": ["structure search with the learned potential PET-MAD and D3 (122 atoms): 261 s on 16 vCPUs (AMD EPYC).", "r²SCAN+rVV10 potentials and edges of a bulk crystal in our DFT code (20 atoms): 7 s on 16 vCPUs (AMD EPYC).", "HSE06 band edges of a bulk crystal in our DFT code (20 atoms): 35 s on 16 vCPUs (AMD EPYC).", "r²SCAN+rVV10 relaxation of a slab in our DFT code, 5 runs (50 to 122 atoms): 50 to 399 s each on 16 vCPUs (Intel Xeon).", "r²SCAN+rVV10 single point of a slab in our DFT code, 5 runs (50 to 122 atoms): 67 to 872 s each on 16 vCPUs (AMD EPYC, Intel Xeon)."]}